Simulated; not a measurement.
{"material": "amorphous Si₄₉Sr₂₆Mg₂₅ oxide", "family": "silicate, aluminate and oxynitride glasses", "design": {"Al": 0, "Mg": 25, "Sr": 26, "La": 0, "Y": 0, "Sc": 0, "Ta": 0, "Ti": 0, "nitrogen": 0}, "nominal_atomic_percent": {"Si": 19.68, "Sr": 10.44, "Mg": 10.04, "O": 59.84}, "method": "One small cell of this glass, which a learned potential quenched from the melt. r²SCAN in the DFT code relaxed the atoms without spin, in a cell whose volume the potential had set, and HSE06 was run on the result. A gap lies between a cell's highest filled and lowest empty levels at Γ, so tail and defect states count. The formation energy is from the elements' crystals and O₂ and N₂ molecules, with no correction. The quench is many orders of magnitude faster than any real melt's, and the glass has no hydrogen or pores, so a deposited film may be denser or lighter. This composition may crystallise or unmix when it is really melted.", "check_against_measurements": "None of these values has been checked against measurements.", "atoms_in_the_cell": {"Mg": 8, "O": 46, "Si": 15, "Sr": 8}, "shows_crystalline_order": false, "formation_energy_ev_per_atom": -3.049, "r2scan_gap_ev": 4.122, "hse06_gap_ev": 5.18, "relaxation": {"converged": true, "steps": 10, "energy_change_ev": -0.127, "largest_force_left_ev_per_angstrom": 0.051}, "structure_from_the_learned_potential": {"cubic_cell_side_angstrom": 10.259, "positions_angstrom": {"Mg": [[8.314, 5.853, 4.911], [3.034, 2.977, 0.769], [1.59, 5.78, 0.437], [4.56, 8.304, 9.028], [5.245, 1.335, 6.341], [6.73, 3.545, 3.757], [4.373, 8.026, 6.113], [7.374, 5.07, 1.298]], "O": [[4.891, 3.555, 3.481], [3.583, 7.466, 0.207], [9.271, 1.439, 6.257], [1.017, 10.173, 1.794], [2.607, 8.574, 5.206], [4.624, 6.487, 4.99], [8.591, 3.749, 4.81], [9.415, 5.461, 7.244], [1.815, 4.973, 6.877], [7.895, 4.783, 9.434], [1.677, 1.914, 9.895], [5.622, 7.336, 7.678], [8.659, 0.635, 2.292], [9.285, 2.055, 0.296], [7.799, 8.8, 8.004], [0.886, 0.945, 4.486], [4.24, 6.2, 2.511], [5.845, 9.427, 6.189], [6.861, 1.056, 0.379], [7.855, 3.311, 7.306], [4.707, 2.492, 10.204], [9.386, 8.484, 2.718], [6.01, 1.384, 8.198], [7.609, 7.496, 5.723], [0.801, 3.966, 0.935], [1.197, 6.908, 1.983], [0.912, 10.007, 6.929], [10.119, 3.438, 8.662], [3.007, 8.558, 7.72], [2.744, 2.283, 2.596], [9.968, 6.121, 3.946], [8.903, 6.225, 1.468], [0.832, 7.364, 6.613], [3.372, 4.91, 0.348], [3.967, 3.26, 7.004], [2.522, 3.681, 4.77], [9.439, 9.397, 0.127], [4.54, 10.081, 9.836], [6.767, 5.605, 3.49], [5.829, 5.923, 0.402], [1.431, 2.338, 6.726], [0.768, 6.387, 9.052], [7.636, 3.138, 2.027], [5.768, 8.183, 3.265], [6.867, 1.891, 5.215], [3.98, 1.375, 4.784]], "Si": [[8.159, 2.597, 5.853], [0.713, 6.011, 7.505], [3.643, 2.7, 3.901], [8.807, 4.273, 8.237], [4.298, 6.169, 0.872], [1.825, 8.664, 6.618], [8.002, 1.773, 1.276], [5.454, 6.636, 3.594], [0.639, 1.117, 6.03], [6.787, 8.232, 6.91], [9.918, 6.89, 2.521], [2.51, 3.525, 6.439], [0.409, 2.859, 10.09], [5.427, 1.159, 9.7], [9.759, 9.72, 1.669]], "Sr": [[1.97, 9.734, 9.841], [8.636, 7.235, 9.558], [2.296, 6.211, 4.198], [8.414, 0.676, 8.563], [5.379, 4.286, 8.698], [7.421, 9.525, 4.173], [0.333, 2.952, 3.187], [2.807, 10.076, 3.318]]}}, "structure_relaxed_by_dft": {"cubic_cell_side_angstrom": 10.259, "positions_angstrom": {"Mg": [[8.345, 5.851, 4.959], [3.097, 3.014, 0.75], [1.564, 5.805, 0.458], [4.542, 8.343, 9.067], [5.267, 1.27, 6.309], [6.722, 3.54, 3.765], [4.367, 8.013, 6.125], [7.324, 5.148, 1.436]], "O": [[4.892, 3.523, 3.489], [3.597, 7.512, 0.268], [9.302, 1.439, 6.241], [0.972, 0.094, 1.824], [2.6, 8.545, 5.234], [4.6, 6.437, 5.044], [8.616, 3.725, 4.764], [9.42, 5.423, 7.147], [1.825, 4.925, 6.862], [7.873, 4.849, 9.34], [1.682, 1.977, 9.871], [5.603, 7.361, 7.716], [8.618, 0.672, 2.27], [9.304, 2.083, 0.309], [7.796, 8.819, 8.018], [0.929, 0.83, 4.52], [4.216, 6.191, 2.553], [5.841, 9.413, 6.188], [6.878, 1.082, 0.321], [7.843, 3.318, 7.257], [4.761, 2.572, 10.145], [9.405, 8.547, 2.717], [6.036, 1.348, 8.151], [7.557, 7.456, 5.756], [0.784, 4.002, 0.929], [1.183, 6.948, 1.994], [0.895, 9.971, 6.968], [10.095, 3.447, 8.641], [2.989, 8.562, 7.758], [2.802, 2.22, 2.55], [9.961, 6.246, 3.997], [8.89, 6.275, 1.501], [0.838, 7.335, 6.646], [3.357, 4.957, 0.381], [3.984, 3.25, 6.989], [2.515, 3.597, 4.741], [9.506, 9.409, 0.124], [4.524, 10.154, 9.833], [6.753, 5.599, 3.516], [5.826, 5.959, 0.45], [1.483, 2.273, 6.736], [0.73, 6.285, 9.044], [7.59, 3.164, 2.003], [5.738, 8.152, 3.319], [6.886, 1.882, 5.206], [3.996, 1.313, 4.757]], "Si": [[8.188, 2.59, 5.82], [0.713, 5.953, 7.49], [3.662, 2.639, 3.876], [8.787, 4.285, 8.182], [4.295, 6.2, 0.914], [1.823, 8.634, 6.644], [7.98, 1.816, 1.244], [5.421, 6.613, 3.656], [0.664, 1.069, 6.044], [6.774, 8.236, 6.938], [9.915, 6.94, 2.546], [2.532, 3.478, 6.411], [0.407, 2.909, 10.075], [5.433, 1.213, 9.645], [9.755, 9.777, 1.673]], "Sr": [[1.977, 9.834, 9.863], [8.624, 7.246, 9.579], [2.271, 6.141, 4.202], [8.43, 0.675, 8.554], [5.362, 4.43, 8.655], [7.39, 9.479, 4.171], [0.39, 2.632, 3.039], [2.837, 9.975, 3.304]]}}, "run_times": ["a learned potential's quench at 7 K/ps in LAMMPS, 4 melts to a run, 4 runs (401 to 403 atoms): 3,832 to 3,905 s each on 4 vCPUs (AMD EPYC).", "a learned potential's quench of 6 small cells in LAMMPS (80 atoms): 208 s on 4 vCPUs (AMD EPYC).", "r²SCAN relaxation, 6 runs (77 to 82 atoms): 28 to 136 s each on 16 vCPUs (AMD EPYC, Intel Xeon).", "r²SCAN single point, 6 runs (77 to 82 atoms): 6 to 15 s each on 16 vCPUs (AMD EPYC, Intel Xeon).", "HSE06 single point, 6 runs (77 to 82 atoms): 13 to 55 s each on 16 vCPUs (AMD EPYC, Intel Xeon)."]}